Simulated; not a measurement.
{"subject": "Segregation of C to the (10-11)[1-210] symmetric tilt boundary of Ru (hcp)", "series": ["Guests at the (10-11)[1-210] symmetric tilt boundary of Ru (hcp), in which the guest changes", "C at the grain boundaries of Ru (hcp), in which the boundary changes", "C at the (10-11)[1-210] symmetric tilt boundary of hcp metals, in which the host changes"], "method": "Plane-wave PAW r²SCAN, at a cutoff of 450 eV, with no spin–orbit coupling, zero-point energy or entropy. The periodic cell has 140 sites and one guest for every 0.66 nm² of the boundary, 8.3 Å from its images. Its size is fixed, and its second boundary, whose atoms are held, is 14.4 Å away. The learned potential PET-MAD proposed forms at the boundary from 102 starts. r²SCAN relaxed 12 of those forms, mostly the likeliest to be lowest. The perfect crystal, in a cell of 96 sites, was searched likewise. The starts had the guest both on sites and in holes, and an atom that it replaces goes to the perfect crystal. A guest beside a vacancy wasn't tried, and a large one may lie lower there. Relaxations ran to 0.015 eV/Å, looser than the program's default, on 6 k-points with a Gaussian smearing of 0.25 eV. Each energy is a single point on 29 k-points, at a smearing of 0.15 eV, with a search for lower electronic states, extrapolated to no smearing. In those the program solves a few k-points and interpolates to the rest, which isn't its default, and the search's trials take a coarser mesh. The other cells' meshes are about as dense. The other methods are such single points on r²SCAN's lowest structures, scaled to their own volume of Ru: PBEsol (390 eV, lengths × 0.9954) and RPBE (390 eV, lengths × 1.0116). Neighbours are an element's atoms up to 1.25 times as far as its nearest. A segregation energy is a form's energy less that of the guest's lowest form in the perfect crystal, so a negative one means that the boundary binds it. Whether the guest would dissolve or precipitate isn't tested.", "known_errors": "In our tests on 14 cases in metals, twice the area moved the lowest segregation energy by 0.04 eV on average (6% of the mean size, and at most 0.20 eV), and the change in the work of separation by 0.05 eV on average (5% of the mean size, and at most 0.39 eV). Harder searches on other potentials found a form over 0.05 eV lower, in the bulk or at the boundary, in none of 40 random cases, and on the faces in 1 of 40.", "lab_check": "This sort missed its lab check, of segregation energies in metals. Differences between guests' enthalpies in one metal were off by 0.43 eV, or 139% of their measured size. The median of three of our higher-energy boundaries stood for a polycrystal. Ours is the lowest site's energy at 0 K, while a measurement is made hot, and averages over many sites.", "clean_boundary": {"method": "r²SCAN", "crystal": "hcp", "disorientation_deg": 57.59, "energy_J_m2": 0.591, "excess_volume_A": 0.06, "work_of_separation_J_m2": 5.73, "roomiest_hole_radius_A": 1.89, "roomiest_hole_radius_in_the_bulk_A": 1.89, "repeat_in_coincidence_cells": 1, "found_by": "A search of 1,969 trials on interatomic potentials, ranked by the learned PET-MAD, varied the grains' slide, the boundary's number of atoms and its repeat, at the crystal's composition. r²SCAN relaxed the lowest candidates, and this is the lowest of those that ended soundly, or the simplest that ties with it."}, "in_the_perfect_crystal": [{"form": "interstitial", "r²SCAN": {"nearest_site_of_the_clean_cell_A": 1.89, "guest_to_neighbours_A": {"Ru": [2.0, 2.0, 2.0, 2.0, 2.0, 2.0]}, "guest_Voronoi_volume_A3": 8.0, "largest_move_of_the_host_A": 0.11, "guest_Bader_charge_e": -0.9}}, {"form": "off its site, with one Ru site left empty 1.6 Å away", "r²SCAN": {"site_without_the_guest": {"neighbours": "12 Ru at a mean 2.67 Å", "Voronoi_volume_A3": 13.5}, "guest_off_that_site_A": 1.59, "guest_to_neighbours_A": {"Ru": [1.97, 1.97, 1.98, 1.98, 2.2]}, "guest_Voronoi_volume_A3": 11.5, "largest_move_of_the_host_A": 0.08, "guest_Bader_charge_e": -0.76, "above_the_lowest_eV": 1.9}}], "at_the_boundary": [{"form": "interstitial, 1.8 Å from the plane", "such_places_per_nm2": 15.21, "r²SCAN": {"nearest_site_of_the_clean_cell_A": 1.75, "guest_to_neighbours_A": {"Ru": [1.99, 1.99, 1.99, 2.01, 2.01, 2.3]}, "guest_Voronoi_volume_A3": 8.7, "largest_move_of_the_host_A": 0.24, "guest_Bader_charge_e": -0.86, "segregation_energy_eV": -0.45}}, {"form": "interstitial, 1.1 Å from the plane", "such_places_per_nm2": 15.21, "r²SCAN": {"nearest_site_of_the_clean_cell_A": 1.78, "guest_to_neighbours_A": {"Ru": [1.95, 1.95, 1.98, 2.01, 2.01, 2.24]}, "guest_Voronoi_volume_A3": 8.5, "largest_move_of_the_host_A": 0.22, "guest_Bader_charge_e": -0.85, "segregation_energy_eV": -0.15}}, {"form": "interstitial, 3.1 Å from the plane", "such_places_per_nm2": 15.21, "r²SCAN": {"nearest_site_of_the_clean_cell_A": 1.87, "guest_to_neighbours_A": {"Ru": [1.99, 2.0, 2.01, 2.02, 2.02, 2.02]}, "guest_Voronoi_volume_A3": 8.1, "largest_move_of_the_host_A": 0.16, "guest_Bader_charge_e": -0.9, "segregation_energy_eV": -0.11}}, {"form": "interstitial, on the plane", "such_places_per_nm2": 7.6, "r²SCAN": {"nearest_site_of_the_clean_cell_A": 1.79, "guest_to_neighbours_A": {"Ru": [1.96, 1.96, 2.01, 2.01, 2.02, 2.02]}, "guest_Voronoi_volume_A3": 8.0, "largest_move_of_the_host_A": 0.16, "guest_Bader_charge_e": -0.89, "segregation_energy_eV": 0.07}}, {"form": "interstitial, 0.9 Å from the plane", "such_places_per_nm2": 15.21, "r²SCAN": {"nearest_site_of_the_clean_cell_A": 1.63, "guest_to_neighbours_A": {"Ru": [1.9, 1.9, 1.91, 2.04, 2.15]}, "guest_Voronoi_volume_A3": 9.6, "largest_move_of_the_host_A": 0.28, "guest_Bader_charge_e": -0.77, "segregation_energy_eV": 0.21}}, {"form": "interstitial, 2.6 Å from the plane", "such_places_per_nm2": 15.21, "r²SCAN": {"nearest_site_of_the_clean_cell_A": 1.46, "guest_to_neighbours_A": {"Ru": [1.86, 1.89, 1.9, 1.9]}, "guest_Voronoi_volume_A3": 9.7, "largest_move_of_the_host_A": 0.41, "guest_Bader_charge_e": -0.66, "segregation_energy_eV": 0.77}}, {"form": "in place of Ru, on the plane (the tightest site)", "such_places_per_nm2": 7.6, "r²SCAN": {"site_without_the_guest": {"neighbours": "11 Ru at a mean 2.61 Å", "Voronoi_volume_A3": 13.0}, "guest_off_that_site_A": 0.92, "guest_to_neighbours_A": {"Ru": [1.96, 1.96, 2.06, 2.06]}, "guest_Voronoi_volume_A3": 11.7, "largest_move_of_the_host_A": 0.23, "guest_Bader_charge_e": -0.71, "segregation_energy_eV": 0.94}}, {"form": "interstitial, 3.5 Å from the plane", "such_places_per_nm2": 15.21, "r²SCAN": {"nearest_site_of_the_clean_cell_A": 1.59, "guest_to_neighbours_A": {"Ru": [1.85, 1.86, 1.89, 1.89]}, "guest_Voronoi_volume_A3": 9.5, "largest_move_of_the_host_A": 0.3, "guest_Bader_charge_e": -0.67, "segregation_energy_eV": 1.05}}, {"form": "interstitial, 3.0 Å from the plane", "such_places_per_nm2": 15.21, "r²SCAN": {"nearest_site_of_the_clean_cell_A": 1.56, "guest_to_neighbours_A": {"Ru": [1.85, 1.87, 1.87, 1.87]}, "guest_Voronoi_volume_A3": 9.5, "largest_move_of_the_host_A": 0.29, "guest_Bader_charge_e": -0.68, "segregation_energy_eV": 1.2}}, {"form": "off its site, 2.9 Å from the plane, with one Ru site left empty 1.6 Å away", "such_places_per_nm2": 15.21, "r²SCAN": {"site_without_the_guest": {"neighbours": "12 Ru at a mean 2.69 Å", "Voronoi_volume_A3": 13.7}, "guest_off_that_site_A": 1.65, "guest_to_neighbours_A": {"Ru": [1.96, 1.96, 2.01, 2.01, 2.18]}, "guest_Voronoi_volume_A3": 11.3, "largest_move_of_the_host_A": 0.1, "guest_Bader_charge_e": -0.78, "segregation_energy_eV": 1.37}}], "lowest_form": {"segregation_energy_eV": {"r²SCAN": -0.45, "PBEsol": -0.45, "RPBE": -0.38}, "agreement": "The methods agree on the sign. In r²SCAN, PBEsol and RPBE the boundary binds the guest. They span 0.07 eV, or 16% of the largest."}, "cohesion": {"method": "The cell is parted at the weakest cut that was found for the clean boundary (others may be as weak) by 13 Å of vacuum, with a dipole correction, and relaxed. The change in the work of separation is the guest's energy on the faces less that in its lowest form at the boundary (Rice and Wang's measure), so a positive one strengthens it and a negative one embrittles it. This is ideal brittle parting, with no plasticity, and it matters only as far as the guest gathers there. r²SCAN relaxed 3 of the potential's forms on the faces.", "lab_check": "This sort passed its lab check, of the sign of a guest's effect on cohesion in metals. Most of those measurements are loose, and the size of the change is unchecked.", "with_the_guest_in_its_lowest_form_on_or_just_under_either_face": {"form": "added, 0.4 Å beyond the outermost plane of a face", "r²SCAN": {"guest_to_neighbours_A": {"Ru": [2.0, 2.01, 2.03, 2.04, 2.4]}, "largest_move_of_the_host_A": 0.08, "guest_Bader_charge_e": -0.84, "change_in_work_function_eV": 0.1, "segregation_energy_eV": -2.29}, "change_in_work_of_separation_eV_per_guest": {"r²SCAN": -1.84, "PBEsol": -1.81, "RPBE": -1.67}, "at_this_coverage": {"r²SCAN": {"J_m2": -0.45, "percent_of_the_clean_work": -7.8}}, "agreement": "The methods agree on the sign. In r²SCAN, PBEsol and RPBE it lowers the work of separation of the boundary. They span 0.17 eV, or 9% of the largest."}, "with_the_guest_left_where_that_cut_finds_it": "the same form"}, "structure": {"about": "The lowest form at the boundary, relaxed in r²SCAN, in Å, from the guest outwards. The boundary is normal to z.", "cell": [[6.76, -4.863, 0.0], [6.76, 4.863, 0.0], [0.0, 0.0, 28.861]], "atoms": "C 0.00 0.00 0.00; Ru 0.00 0.01 1.99; Ru -1.43 -1.26 -0.59; Ru 1.43 -1.26 -0.59; Ru 1.40 1.43 -0.14; Ru -1.40 1.43 -0.14; Ru 0.00 0.31 -2.27; Ru 0.00 2.62 1.77; Ru 1.35 -2.27 1.76; Ru -1.36 -2.27 1.76; Ru 2.73 -0.03 1.82; Ru -2.74 -0.03 1.82; Ru 0.00 -2.34 -2.58; Ru 0.00 -3.49 -0.13; Ru -2.72 0.31 -2.26; Ru 2.72 0.31 -2.26; Ru 0.00 3.69 -0.53; Ru -1.36 2.56 -2.56; Ru 1.36 2.56 -2.56; Ru 2.70 2.59 1.76; Ru -2.70 2.59 1.76; Ru 1.37 1.43 3.68; Ru -1.37 1.43 3.68; Ru -4.04 -1.16 -0.54; Ru 4.04 -1.16 -0.54; Ru 4.04 1.38 -0.12; Ru -4.04 1.38 -0.12; Ru -2.71 -2.31 -2.58; Ru 2.71 -2.31 -2.58; Ru 1.36 -1.16 4.04; Ru -1.36 -1.16 4.04; Ru 1.35 -0.82 -4.28; Ru -1.35 -0.82 -4.28; Ru 0.00 1.43 -4.63; Ru 0.00 -3.44 3.64; Ru 0.00 3.72 4.05; Ru -2.70 1.43 -4.64; Ru 2.70 1.43 -4.64; Ru 4.06 1.43 3.65; Ru -4.06 1.43 3.65; Ru 5.40 -0.02 1.76; Ru -5.40 -0.02 1.76; Ru 0.00 0.33 5.74; Ru 4.05 -1.14 4.04; Ru -4.05 -1.14 4.04; Ru 5.40 0.30 -2.23; Ru -5.41 0.30 -2.23; Ru 0.00 4.04 -4.28; Ru -1.35 -3.44 -4.63; Ru 1.35 -3.44 -4.63; Ru -4.06 -0.82 -4.29; Ru 4.06 -0.82 -4.29; Ru 2.70 0.33 5.75; Ru -2.70 0.33 5.75; Ru 0.00 -2.29 6.06; Ru 0.00 -1.94 -6.33; Ru -1.35 2.58 6.07; Ru 1.35 2.58 6.07; Ru -1.35 0.30 -6.68; Ru 1.35 0.30 -6.68; Ru 2.71 -2.29 6.07; Ru -2.71 -2.29 6.07; Ru -1.35 2.92 -6.33; Ru 1.35 2.92 -6.33; Ru -2.70 -1.94 -6.34; Ru 2.71 -1.94 -6.34; Ru -4.05 0.30 -6.68; Ru 4.06 0.30 -6.68; Ru 5.40 0.33 5.74; Ru -5.41 0.33 5.74; Ru 1.35 -0.80 7.78; Ru -1.35 -0.80 7.78; Ru 0.00 -4.56 -6.68; Ru 0.00 1.44 8.13; Ru 0.00 1.79 -8.39; Ru 2.71 1.44 8.13; Ru -2.70 1.44 8.13; Ru 0.00 -0.83 -8.72; Ru 0.00 4.06 7.78; Ru -4.06 -0.80 7.78; Ru 4.06 -0.80 7.78; Ru -1.35 -3.42 8.13; Ru 1.35 -3.42 8.13; Ru -2.70 1.79 -8.39; Ru 2.71 1.79 -8.39; Ru -1.35 -3.07 -8.39; Ru 1.35 -3.07 -8.39; Ru -2.70 -0.83 -8.72; Ru 2.71 -0.83 -8.72; Ru 0.00 -1.93 9.83; Ru -1.35 0.31 10.17; Ru 1.35 0.31 10.17; Ru -5.41 -0.83 -8.72; Ru 5.41 -0.83 -8.72; Ru -1.35 2.93 9.83; Ru 1.35 2.93 9.83; Ru 2.70 -1.93 9.83; Ru -2.70 -1.93 9.83; Ru -1.35 0.67 -10.41; Ru 1.35 0.67 -10.41; Ru -4.05 0.31 10.17; Ru 4.06 0.31 10.17; Ru -1.35 -1.91 -10.80; Ru 1.36 -1.91 -10.80; Ru 0.00 -4.55 10.17; Ru -4.05 0.67 -10.41; Ru 4.06 0.67 -10.41; Ru 0.00 2.95 -10.80; Ru 0.00 -4.20 -10.41; Ru -4.05 -1.91 -10.80; Ru 4.06 -1.91 -10.80; Ru 0.00 1.80 11.89; Ru 0.00 -0.82 12.21; Ru -2.70 1.80 11.89; Ru 2.71 1.80 11.89; Ru -1.35 -3.06 11.89; Ru 1.35 -3.06 11.89; Ru -2.70 -0.82 12.21; Ru 2.71 -0.82 12.21; Ru 0.00 -0.48 -12.68; Ru -1.35 1.76 -12.68; Ru 1.36 1.76 -12.68; Ru -2.70 -0.48 -12.68; Ru 2.71 -0.48 -12.68; Ru 0.00 -3.11 -12.68; Ru -5.41 -0.82 12.21; Ru 5.41 -0.82 12.21; Ru -4.05 1.76 -12.68; Ru 4.06 1.76 -12.68; Ru -5.41 -0.48 -12.68; Ru 5.41 -0.48 -12.68; Ru -1.35 0.67 13.91; Ru 1.35 0.67 13.91; Ru -1.35 -1.91 14.29; Ru 1.36 -1.91 14.29; Ru -4.06 0.67 13.91; Ru 4.06 0.67 13.91; Ru 0.00 -4.20 13.91; Ru 0.00 2.95 14.29; Ru -4.05 -1.91 14.29; Ru 4.06 -1.91 14.29"}, "run_times": ["relaxations with the learned potential PET-MAD, which propose the guest's sites, 3 runs (96 to 140 atoms): 130 to 306 s each on 16 vCPUs (AMD EPYC).", "r²SCAN relaxation, 17 runs (96 to 141 atoms): 79 to 1,124 s each on 8 vCPUs (AMD EPYC).", "r²SCAN single point, with a search for lower electronic states, in the DFT code, 3 runs (96 to 97 atoms): 659 to 758 s each on 8 vCPUs (AMD EPYC).", "PBEsol stresses of the perfect crystal, for its lattice, in the DFT code (2 atoms): 13 s on 16 vCPUs (AMD EPYC).", "PBEsol single point, with a search for lower electronic states, in the DFT code, 2 runs (96 to 97 atoms): 377 to 478 s each on 8 vCPUs (AMD EPYC).", "RPBE stresses of the perfect crystal, for its lattice, in the DFT code (2 atoms): 13 s on 16 vCPUs (AMD EPYC).", "RPBE single point, with a search for lower electronic states, in the DFT code, 2 runs (96 to 97 atoms): 419 to 478 s each on 8 vCPUs (AMD EPYC).", "r²SCAN single point, with a search for lower electronic states, in the DFT code, 4 runs (140 to 141 atoms): 46 to 47 s each on one H100.", "r²SCAN single point, with a search for lower electronic states, in the DFT code, 9 runs (140 to 141 atoms): 45 to 80 s each on one H200.", "PBEsol single point, with a search for lower electronic states, in the DFT code, 2 runs (141 atoms): 23 to 34 s each on one H200.", "PBEsol single point, with a search for lower electronic states, in the DFT code, 2 runs (140 atoms): 28 to 35 s each on one H100.", "RPBE single point, with a search for lower electronic states, in the DFT code, 2 runs (141 atoms): 25 to 49 s each on one H200.", "RPBE single point, with a search for lower electronic states, in the DFT code, 2 runs (140 atoms): 28 to 37 s each on one H100.", "r²SCAN relaxation (140 atoms): 17 s on one H100.", "r²SCAN relaxation, 4 runs (140 to 141 atoms): 17 to 19 s each on one H200."]}